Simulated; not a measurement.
{"series": "Wet etching by F⁻, with 3 further water molecules: Si–SiH₃, with H or SiH₃ on the centre", "what_changes": "the number of SiH₃ groups on the centre", "about": "These values are gathered from the members' own records, and the series may have further members that aren't given here. A pair of members is compared in the methods that have both. The methods disagree on it if two put it in opposite orders, each by more than any stated margin, and it's otherwise too close to tell if one is within that margin. Signs are counted likewise. A percentage is null where the mean size is within the margin. Agreement between methods doesn't show that they're right.", "quantities": [{"quantity": "the free-energy barrier at 25 °C, in kJ/mol, as the largest rise from the separate reactants, their complex or an intermediate", "methods_and_checks": ["Each cluster is a free molecule, whose name gives the bond that breaks after a dash, or as atoms 1 and 2 of its SMILES, and one step's rate isn't a film's etch rate. The functionals' values are def2-TZVPD single points by PySCF 2.15.1, in SMD water unless another continuum is named, on B3LYP-D4's structures, which a learned potential proposed, and with B3LYP-D4's vibrations. Any CCSD(T) is Psi4 1.11's DLPNO, with MP2's correction to the basis limit and ωB97M-V's solvation. The separate reactants are the cluster alone, and the etchant with its waters, each at 1 mol/L but for water, which is pure. Every method's barrier is along the path whose top is the lowest found by ωB97M-V, though it may start from a minimum beside that path, and every method's highest free energy is on that same path, which needn't be the lowest by the other methods. These calculations missed their check against measurements. ωB97M-V's barriers are 13 kJ/mol (17%) off on average for molecules in water, and order 49 of 53 clearly different pairs rightly, but its differences are about as far off as the measured ones are large. Against films' etch rates it's 27 kJ/mol (30%) off for Si, Ge and their compounds, and 44 (54%) too low for metals' oxides. It orders only 24 of 35 clear pairs of films rightly, and wrongly makes nitride faster than silica in dilute HF, and Ge slower than Si in H₂O₂."], "members": [{"member": "SiH₃–SiH₃", "note": "Associative.", "ωB97M-V": 86.0, "PBE0-D3(BJ)": 96.1, "r²SCAN-D4": 93.9, "LC-ωPBE-D3(BJ)": 111.0, "CCSD(T)": 98.0, "ωB97M-V in C-PCM": 81.3}, {"member": "SiH₂(SiH₃)–SiH₃", "note": "Associative. Its record lists a doubt.", "ωB97M-V": 98.0, "PBE0-D3(BJ)": 107.7, "r²SCAN-D4": 103.8, "LC-ωPBE-D3(BJ)": 122.0, "CCSD(T)": 110.4, "ωB97M-V in C-PCM": 94.7}, {"member": "SiH(SiH₃)₂–SiH₃", "note": "Associative.", "ωB97M-V": 109.8, "PBE0-D3(BJ)": 120.0, "r²SCAN-D4": 115.2, "LC-ωPBE-D3(BJ)": 131.1, "CCSD(T)": 126.1, "ωB97M-V in C-PCM": 103.0}, {"member": "Si(SiH₃)₃–SiH₃", "note": "Direct.", "ωB97M-V": 128.7, "PBE0-D3(BJ)": 137.7, "r²SCAN-D4": 133.1, "LC-ωPBE-D3(BJ)": 153.9, "CCSD(T)": 143.3, "ωB97M-V in C-PCM": 126.9}], "agreement": {"margin": 4.0, "all methods": {"on_each_member's_sign": {"agree": 4, "disagree": 0}, "on_each_pair's_order": {"agree": 6, "disagree": 0}}, "PBE0-D3(BJ) against ωB97M-V": {"on_each_member's_sign": {"agree": 4, "disagree": 0}, "on_each_pair's_order": {"agree": 6, "disagree": 0}, "mean_difference": 9.75, "mean_absolute_difference_as_percent_of_the_mean_size": 9.2, "mean_absolute_difference_in_changes_between_members_as_percent_of_their_mean_size": 2.9}, "r²SCAN-D4 against ωB97M-V": {"on_each_member's_sign": {"agree": 4, "disagree": 0}, "on_each_pair's_order": {"agree": 6, "disagree": 0}, "mean_difference": 5.88, "mean_absolute_difference_as_percent_of_the_mean_size": 5.6, "mean_absolute_difference_in_changes_between_members_as_percent_of_their_mean_size": 7.8}, "LC-ωPBE-D3(BJ) against ωB97M-V": {"on_each_member's_sign": {"agree": 4, "disagree": 0}, "on_each_pair's_order": {"agree": 6, "disagree": 0}, "mean_difference": 23.9, "mean_absolute_difference_as_percent_of_the_mean_size": 22.6, "mean_absolute_difference_in_changes_between_members_as_percent_of_their_mean_size": 9.1}, "CCSD(T) against ωB97M-V": {"on_each_member's_sign": {"agree": 4, "disagree": 0}, "on_each_pair's_order": {"agree": 6, "disagree": 0}, "mean_difference": 13.8, "mean_absolute_difference_as_percent_of_the_mean_size": 13.1, "mean_absolute_difference_in_changes_between_members_as_percent_of_their_mean_size": 10.8}, "ωB97M-V in C-PCM against ωB97M-V": {"on_each_member's_sign": {"agree": 4, "disagree": 0}, "on_each_pair's_order": {"agree": 6, "disagree": 0}, "mean_difference": -4.15, "mean_absolute_difference_as_percent_of_the_mean_size": 3.9, "mean_absolute_difference_in_changes_between_members_as_percent_of_their_mean_size": 11.7}}}, {"quantity": "the path's highest free energy above the separate reactants at 25 °C, in kJ/mol", "methods_and_checks": ["Each cluster is a free molecule, whose name gives the bond that breaks after a dash, or as atoms 1 and 2 of its SMILES, and one step's rate isn't a film's etch rate. The functionals' values are def2-TZVPD single points by PySCF 2.15.1, in SMD water unless another continuum is named, on B3LYP-D4's structures, which a learned potential proposed, and with B3LYP-D4's vibrations. Any CCSD(T) is Psi4 1.11's DLPNO, with MP2's correction to the basis limit and ωB97M-V's solvation. The separate reactants are the cluster alone, and the etchant with its waters, each at 1 mol/L but for water, which is pure. Every method's barrier is along the path whose top is the lowest found by ωB97M-V, though it may start from a minimum beside that path, and every method's highest free energy is on that same path, which needn't be the lowest by the other methods. These calculations missed their check against measurements. ωB97M-V's barriers are 13 kJ/mol (17%) off on average for molecules in water, and order 49 of 53 clearly different pairs rightly, but its differences are about as far off as the measured ones are large. Against films' etch rates it's 27 kJ/mol (30%) off for Si, Ge and their compounds, and 44 (54%) too low for metals' oxides. It orders only 24 of 35 clear pairs of films rightly, and wrongly makes nitride faster than silica in dilute HF, and Ge slower than Si in H₂O₂."], "members": [{"member": "SiH₃–SiH₃", "ωB97M-V": 86.0, "PBE0-D3(BJ)": 96.1, "r²SCAN-D4": 93.9, "LC-ωPBE-D3(BJ)": 111.0, "CCSD(T)": 98.0, "ωB97M-V in C-PCM": 81.3}, {"member": "SiH₂(SiH₃)–SiH₃", "ωB97M-V": 98.0, "PBE0-D3(BJ)": 107.7, "r²SCAN-D4": 103.8, "LC-ωPBE-D3(BJ)": 122.0, "CCSD(T)": 110.4, "ωB97M-V in C-PCM": 94.7}, {"member": "SiH(SiH₃)₂–SiH₃", "ωB97M-V": 109.8, "PBE0-D3(BJ)": 120.0, "r²SCAN-D4": 115.2, "LC-ωPBE-D3(BJ)": 131.1, "CCSD(T)": 126.1, "ωB97M-V in C-PCM": 103.0}, {"member": "Si(SiH₃)₃–SiH₃", "ωB97M-V": 128.7, "PBE0-D3(BJ)": 137.7, "r²SCAN-D4": 133.1, "LC-ωPBE-D3(BJ)": 153.9, "CCSD(T)": 143.3, "ωB97M-V in C-PCM": 126.9}], "agreement": {"margin": 4.0, "all methods": {"on_each_member's_sign": {"agree": 4, "disagree": 0}, "on_each_pair's_order": {"agree": 6, "disagree": 0}}, "PBE0-D3(BJ) against ωB97M-V": {"on_each_member's_sign": {"agree": 4, "disagree": 0}, "on_each_pair's_order": {"agree": 6, "disagree": 0}, "mean_difference": 9.75, "mean_absolute_difference_as_percent_of_the_mean_size": 9.2, "mean_absolute_difference_in_changes_between_members_as_percent_of_their_mean_size": 2.9}, "r²SCAN-D4 against ωB97M-V": {"on_each_member's_sign": {"agree": 4, "disagree": 0}, "on_each_pair's_order": {"agree": 6, "disagree": 0}, "mean_difference": 5.88, "mean_absolute_difference_as_percent_of_the_mean_size": 5.6, "mean_absolute_difference_in_changes_between_members_as_percent_of_their_mean_size": 7.8}, "LC-ωPBE-D3(BJ) against ωB97M-V": {"on_each_member's_sign": {"agree": 4, "disagree": 0}, "on_each_pair's_order": {"agree": 6, "disagree": 0}, "mean_difference": 23.9, "mean_absolute_difference_as_percent_of_the_mean_size": 22.6, "mean_absolute_difference_in_changes_between_members_as_percent_of_their_mean_size": 9.1}, "CCSD(T) against ωB97M-V": {"on_each_member's_sign": {"agree": 4, "disagree": 0}, "on_each_pair's_order": {"agree": 6, "disagree": 0}, "mean_difference": 13.8, "mean_absolute_difference_as_percent_of_the_mean_size": 13.1, "mean_absolute_difference_in_changes_between_members_as_percent_of_their_mean_size": 10.8}, "ωB97M-V in C-PCM against ωB97M-V": {"on_each_member's_sign": {"agree": 4, "disagree": 0}, "on_each_pair's_order": {"agree": 6, "disagree": 0}, "mean_difference": -4.15, "mean_absolute_difference_as_percent_of_the_mean_size": 3.9, "mean_absolute_difference_in_changes_between_members_as_percent_of_their_mean_size": 11.7}}}]}